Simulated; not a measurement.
{"formula": "CmAlH6", "space_group": "R-3m", "property": "Bader charges", "method": {"name": "r²SCAN, with Bader's analysis of the density", "program": "our DFT code", "known_error": "In our tests on over 100 crystals, our DFT code's and VASP's mean charges of an element differed by 0.01 e in the median, and by about 0.3 e at most, in perchlorates, where our DFT code's match a calculation with all the electrons."}, "notes": ["A Bader charge is not an oxidation state: in a salt it's usually smaller, and in an alloy it also counts how the atoms share the space.", "Our own script averages the atoms' charges, and gives any maximum of the density on a bond between two like atoms of a non-metal or metalloid to those atoms.", "The values leave out spin–orbit coupling.", "The remaining notes are on the crystal's structure and ground state.", "Nearly all the compounds of Cm from which the hull is built are copies of like elements' compounds, so a missing competing phase is likelier than usual.", "The gap in r²SCAN is typically 20 to 30% too narrow, by our tests.", "With spin–orbit coupling a gap in r²SCAN is usually too narrow, so it needn't be nearer the real one than the gap without.", "r²SCAN can choose the wrong magnetic order, or give one to a crystal that really has none."], "values": {"mean_charges_e": {"Cm": 1.85, "Al": 2.36, "H": -0.7}, "mean_basin_volumes_Å3": {"Cm": 18.1, "Al": 4.4, "H": 8.0}}, "structure": {"cell": {"a": 6.339, "c": 6.102}, "sites": [["Cm", "3a", 0, 0, 0], ["Al", "3b", 0, 0, 0.5], ["H", "18h", 0.1205, 0.8795, 0.6791]], "relaxed_in": "r²SCAN", "starting_structure": "a guess, made by putting other elements into another crystal's structure, with its cell estimated from like compounds, by learned potentials and a fit to DFT's volumes"}, "ground_state": {"method": "r²SCAN", "program": "our DFT code", "energy_above_hull_meV_per_atom": 4, "magnetic_order": "antiferromagnetic"}, "run_times": {"this_property": ["Our DFT code, r²SCAN single point with Bader charges (16 atoms, 7×7×7 k-mesh, spin-polarised): 8 s on 16 vCPUs (Intel Xeon)."]}}